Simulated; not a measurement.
{"series": "Pairs of C on a site of Si with a defect on a site of Si in silicon, at the charge +1", "what_changes": "the partner", "about": "These values are gathered from the members' own records, and the series may have further members that aren't given here. A pair of members is compared in the methods that have both. The methods disagree on it if two put it in opposite orders, each by more than any stated margin, and it's otherwise too close to tell if one is within that margin. Signs are counted likewise. A percentage is null where the mean size is within the margin. Agreement between methods doesn't show that they're right.", "quantities": [{"quantity": "the relaxation volume with the Fermi level tied to the conduction band's edge, in Å³", "methods_and_checks": ["Plane-wave PAW DFT, from supercells' stresses, with each method on its own lattice. Against measurements, and as a share of their mean size, HSE06 missed the volumes of 12 dopants in Si, Ge, GaAs and diamond by 20% on average, the pressure shifts of 16 levels in Si, Ge, GaAs and InP by 19%, and the traceless dipoles of 6 defects in Si and diamond by 26%, with every clear sign right. Most of those levels' shifts are largely the band's own. No other host was checked, and so no oxide or nitride."], "members": [{"member": "As on a site of Si", "note": "In the search this pair lay above its separated parts at every Fermi level, so it isn't bound, and would last only while they can't move.", "HSE06": -24.3, "DD-r²SCAN": -23.6, "r²SCAN": -23.4}, {"member": "Au on a site of Si", "HSE06": -24.8, "DD-r²SCAN": -24.5, "r²SCAN": -24.5}, {"member": "Bi on a site of Si", "HSE06": -10.7, "DD-r²SCAN": -10.0, "r²SCAN": -9.7}, {"member": "S on a site of Si", "HSE06": -19.4, "DD-r²SCAN": -19.2, "r²SCAN": -19.3}, {"member": "Te on a site of Si", "HSE06": -8.8, "DD-r²SCAN": -8.1, "r²SCAN": -8.1}, {"member": "a vacancy of Si", "HSE06": -26.7, "DD-r²SCAN": -26.2, "r²SCAN": -26.6}], "agreement": {"margin": 0.7, "all methods": {"on_each_member's_sign": {"agree": 6, "disagree": 0}, "on_each_pair's_order": {"agree": 14, "disagree": 0, "too_close_to_tell": 1}}, "DD-r²SCAN against HSE06": {"on_each_member's_sign": {"agree": 6, "disagree": 0}, "on_each_pair's_order": {"agree": 14, "disagree": 0, "too_close_to_tell": 1}, "mean_difference": 0.517, "mean_absolute_difference_as_percent_of_the_mean_size": 2.7, "mean_absolute_difference_in_changes_between_members_as_percent_of_their_mean_size": 2.9}, "r²SCAN against HSE06": {"on_each_member's_sign": {"agree": 6, "disagree": 0}, "on_each_pair's_order": {"agree": 14, "disagree": 0, "too_close_to_tell": 1}, "mean_difference": 0.517, "mean_absolute_difference_as_percent_of_the_mean_size": 2.7, "mean_absolute_difference_in_changes_between_members_as_percent_of_their_mean_size": 5.3}}}]}